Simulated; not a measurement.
{"material": "amorphous Si₇₉Al₂₁ oxynitride with 14% N", "family": "silicate, aluminate and oxynitride glasses", "design": {"Al": 21, "Mg": 0, "Sr": 0, "La": 0, "Y": 0, "Sc": 0, "Ta": 0, "Ti": 0, "nitrogen": 14}, "nominal_atomic_percent": {"Si": 28.51, "Al": 7.58, "O": 54.97, "N": 8.95}, "method": "One small cell of this glass, which a learned potential quenched from the melt. r²SCAN in the DFT code relaxed the atoms without spin, in a cell whose volume the potential had set, and HSE06 was run on the result. A gap lies between a cell's highest filled and lowest empty levels at Γ, so tail and defect states count. The formation energy is from the elements' crystals and O₂ and N₂ molecules, with no correction. The quench is many orders of magnitude faster than any real melt's, and the glass has no hydrogen or pores, so a deposited film may be denser or lighter. This composition may crystallise, unmix or lose nitrogen when it is really melted.", "check_against_measurements": "None of these values has been checked against measurements.", "atoms_in_the_cell": {"Al": 6, "N": 8, "O": 45, "Si": 24}, "shows_crystalline_order": false, "formation_energy_ev_per_atom": -2.587, "r2scan_gap_ev": 2.774, "hse06_gap_ev": 3.685, "relaxation": {"converged": true, "steps": 5, "energy_change_ev": -0.151, "largest_force_left_ev_per_angstrom": 0.059}, "structure_from_the_learned_potential": {"cubic_cell_side_angstrom": 10.438, "positions_angstrom": {"Al": [[6.537, 5.974, 9.622], [3.484, 3.562, 10.391], [2.226, 1.243, 1.437], [0.573, 2.715, 9.681], [7.557, 3.445, 2.953], [3.936, 0.853, 9.175]], "N": [[5.294, 5.294, 8.397], [9.479, 8.575, 5.174], [8.005, 0.605, 6.002], [9.707, 6.623, 0.963], [6.098, 4.286, 3.725], [9.717, 8.987, 2.491], [4.651, 3.184, 1.358], [5.088, 8.317, 2.904]], "O": [[9.698, 5.616, 3.631], [7.901, 7.163, 3.071], [1.672, 8.7, 6.481], [0.103, 1.131, 9.268], [1.445, 4.365, 3.565], [9.686, 9.146, 10.204], [2.049, 2.774, 5.598], [6.152, 6.851, 0.583], [7.351, 9.658, 3.572], [1.406, 8.423, 1.064], [2.7, 5.625, 7.402], [1.352, 9.547, 4.035], [4.131, 2.737, 8.84], [8.03, 0.553, 9.353], [9.607, 9.599, 7.709], [4.081, 7.809, 7.4], [0.378, 6.01, 8.904], [9.937, 0.874, 4.107], [8.353, 2.888, 4.375], [8.184, 5.7, 9.317], [3.049, 0.044, 0.214], [5.389, 10.286, 5.037], [6.705, 2.893, 8.64], [10.038, 3.993, 10.286], [4.326, 5.806, 2.081], [1.247, 6.926, 4.625], [5.224, 0.572, 2.456], [5.872, 0.612, 7.722], [0.383, 4.799, 5.918], [3.904, 7.944, 0.511], [7.149, 2.188, 1.79], [1.185, 3.589, 8.083], [5.566, 1.094, 10.23], [10.007, 2.291, 6.359], [2.62, 4.969, 9.918], [0.702, 0.598, 1.762], [7.123, 8.907, 6.688], [3.337, 10.372, 7.858], [5.275, 3.355, 6.402], [8.072, 4.699, 1.868], [2.574, 1.964, 2.995], [2.1, 2.469, 0.16], [2.168, 8.465, 9.064], [3.83, 3.948, 4.094], [4.782, 5.79, 5.793]], "Si": [[8.537, 8.554, 3.617], [2.382, 3.134, 4.037], [0.776, 3.328, 6.463], [4.817, 4.376, 2.603], [6.433, 10.372, 6.277], [5.67, 1.748, 1.439], [0.833, 8.434, 5.114], [5.357, 3.61, 8.024], [9.641, 5.545, 10.003], [1.726, 5.186, 8.614], [4.247, 6.198, 7.294], [9.016, 1.688, 5.166], [4.948, 7.311, 1.618], [2.814, 8.86, 7.621], [5.697, 9.731, 3.443], [5.163, 4.367, 5.118], [2.638, 8.815, 0.129], [6.698, 1.301, 8.972], [10.217, 8.274, 1.02], [9.53, 10.348, 9.156], [0.607, 5.461, 4.44], [8.819, 6.02, 2.334], [8.671, 9.454, 6.409], [0.23, 10.293, 3.086]]}}, "structure_relaxed_by_dft": {"cubic_cell_side_angstrom": 10.438, "positions_angstrom": {"Al": [[6.549, 5.975, 9.629], [3.48, 3.574, 10.401], [2.253, 1.237, 1.456], [0.567, 2.715, 9.695], [7.596, 3.468, 2.955], [3.956, 0.837, 9.189]], "N": [[5.293, 5.295, 8.4], [9.488, 8.588, 5.161], [8.013, 0.593, 5.969], [9.682, 6.643, 0.962], [6.099, 4.254, 3.722], [9.698, 9.015, 2.492], [4.666, 3.173, 1.348], [5.073, 8.321, 2.882]], "O": [[9.66, 5.605, 3.626], [7.885, 7.186, 3.057], [1.685, 8.695, 6.479], [0.141, 1.12, 9.263], [1.4, 4.35, 3.576], [9.668, 9.153, 10.199], [2.03, 2.789, 5.604], [6.14, 6.832, 0.586], [7.341, 9.662, 3.62], [1.388, 8.419, 1.068], [2.69, 5.642, 7.403], [1.375, 9.517, 4.028], [4.124, 2.735, 8.844], [8.061, 0.601, 9.328], [9.614, 9.617, 7.698], [4.089, 7.806, 7.416], [0.378, 6.041, 8.916], [9.983, 0.884, 4.117], [8.41, 2.908, 4.364], [8.188, 5.68, 9.305], [3.066, 0.03, 0.226], [5.374, 10.259, 5.054], [6.705, 2.896, 8.633], [10.055, 4.009, 10.298], [4.316, 5.779, 2.067], [1.235, 6.907, 4.635], [5.244, 0.59, 2.476], [5.883, 0.603, 7.715], [0.335, 4.789, 5.912], [3.886, 7.9, 0.472], [7.185, 2.204, 1.779], [1.163, 3.606, 8.088], [5.592, 1.075, 10.224], [10.003, 2.273, 6.379], [2.609, 4.964, 9.911], [0.742, 0.572, 1.779], [7.136, 8.908, 6.702], [3.361, 10.362, 7.864], [5.269, 3.354, 6.403], [8.046, 4.732, 1.842], [2.577, 1.983, 3.009], [2.11, 2.459, 0.169], [2.145, 8.478, 9.056], [3.806, 3.98, 4.089], [4.779, 5.788, 5.791]], "Si": [[8.523, 8.564, 3.611], [2.36, 3.145, 4.048], [0.75, 3.332, 6.466], [4.811, 4.361, 2.607], [6.449, 10.361, 6.259], [5.71, 1.745, 1.453], [0.842, 8.419, 5.107], [5.358, 3.612, 8.024], [9.642, 5.561, 10.014], [1.714, 5.203, 8.614], [4.24, 6.195, 7.284], [9.032, 1.689, 5.157], [4.928, 7.305, 1.616], [2.814, 8.859, 7.625], [5.689, 9.706, 3.454], [5.154, 4.362, 5.111], [2.625, 8.789, 0.132], [6.712, 1.297, 8.95], [10.197, 8.295, 1.031], [9.543, 10.35, 9.143], [0.562, 5.455, 4.435], [8.791, 6.045, 2.329], [8.678, 9.454, 6.398], [0.249, 10.279, 3.104]]}}, "run_times": ["a learned potential's quench at 7 K/ps in LAMMPS, 4 melts to a run, 4 runs (399 atoms): 4,101 to 4,841 s each on 4 vCPUs (AMD EPYC).", "a learned potential's quench of 6 small cells in LAMMPS (83 atoms): 372 s on 4 vCPUs (AMD EPYC).", "r²SCAN relaxation, 6 runs (78 to 83 atoms): 25 to 75 s each on 16 vCPUs (AMD EPYC, Intel Xeon).", "r²SCAN single point, 6 runs (78 to 83 atoms): 6 to 17 s each on 16 vCPUs (AMD EPYC, Intel Xeon).", "HSE06 single point, 6 runs (78 to 83 atoms): 13 to 30 s each on 16 vCPUs (AMD EPYC, Intel Xeon)."]}